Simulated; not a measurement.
{"material": "I4/mcm Ir₃Si(001) on Pcca BiGaO₃(001)", "family": "metals on semiconductors and insulators", "design": {"substrate": "BiGaO3", "film": "Ir3Si", "fit": 1}, "method": "One abrupt interface between two stoichiometric slabs in vacuum, at 0 K, with the film strained to the substrate. Indices are on the axes of each space group's standard setting. Each crystal was relaxed beforehand in r²SCAN+rVV10 in VASP. The learned potential PET-MAD ranked its faces and endings, and with D3 chose the arrangement, and but for magnetic metals and some other magnets set the film's thinning and inner displacements and each slab's far face, which DFT holds as they are. r²SCAN+rVV10 in our DFT code (PAW, 480 eV, dipole correction) relaxed up to 6 Å on each side of the interface, and the same atoms of each slab alone, for up to three pairs of endings. The values are those of the pair with the highest work of separation less the cost of its two cuts, which is the potential's less what the bare slabs gain in DFT. Band edges are those of the unstrained bulk crystals in HSE06, plus any spin–orbit shift from r²SCAN in VASP, lined up by the atoms' potentials in each slab's middle, and followed to the interface along any field there.", "check_against_measurements": {"summary": "The barriers were compared with published measurements on 249 pairs, whatever face was measured and with a pair's two barriers related by its measured gap, and were 0.45 eV off for electrons and 0.53 for holes (root mean square), with the largest misses on wide gaps. Their differences between two substrates under one metal beat predicting none, though for electrons only narrowly without the gaps of over 5 eV, but those between two metals on one substrate didn't: they were 0.44 eV off against 0.38, though 70% of those measured at 0.2 eV or more had the right sign. The works were compared with those of 62 pairs, mostly from liquid drops on ceramics or glass and then raised by 28% (the median by which the solid metals' calculated surface energies exceed their liquids' measured surface tensions), and were 0.76 J/m² too high on average, most of all on nitrides, SiC and diamond, and their differences were worse than predicting none (1.04 against 0.54 J/m²). The dipole is unchecked. Where two metals' barriers were calculated to differ by 0.65 eV or more, the measured difference was typically a third of that, so a ranking of metals is the calculation's, and may not hold in real contacts. The 25 electron barriers that were calculated at 0.6 eV or less, with 1.5 eV or more for holes, were 0.5 eV too low on average. About a fifth of the library was added after this comparison: most of its magnets, ordered alloys and semimetals, every crystal of over 24 atoms, and those with Pr, Nd or a noble gas. Eleven electron barriers with those metals, seven of them Cr's, were then 0.77 eV off, or 0.43 without Cr on BN, which was 2.2 eV too low. Three more were stopped unfinished.", "properties": {"electron barrier": {"bar": "missed, with an error in a change of substrate of 0.63 eV, against a bar of 0.40 and 1.31 for predicting no change", "least_change_taken_as_resolved": "0.65 eV"}, "hole barrier": {"bar": "missed, with an error in a change of substrate of 0.80 eV, against a bar of 0.40 and 1.71 for predicting no change", "least_change_taken_as_resolved": "0.8 eV"}}, "failed": {"a barrier's change between two metals on one substrate": "an error of 0.44 eV, against a bar of 0.40 and 0.38 for predicting no change", "work of separation": "an error in a change of 1.04 J/m², against a bar of 0.45 and 0.54 for predicting no change"}}, "known_limit": "Against measurements of liquid metals on crystals with a gap, this method's works of separation did worse than predicting no change. They are those of ideal, clean faces, and can be many times the measured ones, above all on diamond, SiC and nitrides.", "warnings": ["Nothing tests how far the two crystals would react in time, or whether this interface could be grown. Other faces, endings or oxygen contents can give very different values."], "caution": "Some of these results are doubtful; see the notes after them.", "substrate": {"formula": "BiGaO3", "space_group": "Pcca", "lattice_lengths_A": [5.413, 5.143, 9.878], "face": "(001)", "cells_in_the_ending": 1, "outer_planes_before_relaxing": "O, BiGa at 1.2 Å, O₂ at 2.0 Å, O₂ at 3.0 Å (the cut goes through a plane of O₂, and leaves it partly filled, with O)", "on_the_relaxed_bare_face": "each element's outermost atom lies at a depth of 0.0 Å for O, 1.0 Å for Bi and 1.3 Å for Ga", "hse06_gap_eV": 2.94, "r2scan_rvv10_gap_without_spin_orbit_coupling_eV": 2.34, "spin_orbit_coupling_included": true, "bare_ionisation_energy_eV": 7.14, "bare_electron_affinity_eV": 4.2}, "film": {"formula": "Ir3Si", "space_group": "I4/mcm", "lattice_lengths_A": [5.228, 5.228, 7.962], "face": "(001)", "cells_in_the_ending": 1, "outer_planes_before_relaxing": "Ir₂Si₂, Ir₄ at 2.0 Å", "on_the_relaxed_bare_face": "each element's outermost atom lies at a depth of 0.0 Å for Si and 0.0 Å for Ir", "note": "The lattice lengths are the unstrained crystal's, and the bare levels the strained film's.", "bare_work_function_eV": 4.89}, "fit": "1 cell of Ir₃Si(001) on 1 of BiGaO₃(001), with [010] along [010], in 27.8 Å² and 64 atoms; the film is strained by +3.5% and −1.6% in the plane and −0.7% along its normal", "values": {"electron_barrier_eV": 1.16, "hole_barrier_eV": 1.79, "work_of_separation_J_per_m2": 1.86, "shortest_distance_across_A": 1.65, "interface_dipole_eV": -0.47}, "standard_errors": {}, "definitions": {"electron_barrier_eV": "The substrate's conduction edge less the Fermi level.", "hole_barrier_eV": "The Fermi level less the substrate's valence edge.", "work_of_separation_J_per_m2": "The energy to part the interface into two relaxed slabs, with the film still strained.", "shortest_distance_across_A": "The shortest distance between an atom of the substrate and one of the film.", "interface_dipole_eV": "How far joining raises the film's levels against the substrate's, from where a common vacuum level puts them."}, "search": ["the learned potential PET-MAD, with D3's dispersion, relaxed 32 placings of 2 pairs of endings, and has a work of separation of 1.91 J/m² for this one", "BiGaO₃ ends, before relaxing and in one cell of its face, in O, BiGa at 1.2 Å, O₂ at 2.0 Å, O₂ at 3.0 Å (the cut goes through a plane of O₂, and leaves it partly filled, with O)", "Ir₃Si ends, before relaxing and in one cell of its face, in Ir₂Si₂, Ir₄ at 2.0 Å"], "other_endings": ["in the same DFT with Ir₃Si ending in Ir₄, Ir₂Si₂ at 2.0 Å, which ranks 0.29 J/m² behind: electron barrier 1.27 eV, hole barrier 1.67 eV, dipole −0.16 eV and work of separation 1.59 J/m², with a bare work function of 5.31 eV for Ir₃Si and Ir–O nearest across (its joined cell's furthest atom, of O, moved 0.31 Å)"], "bonding": "shortest distance across 1.65 Å (Si–O, the film's atom first); contacts within 1.17 times their covalent radii and 0.7 Å of both atoms' shortest: Si–O 3.6 per nm² at 1.65 Å, Ir–Ga 3.6 per nm² at 2.47 Å, Ir–Bi 3.6 per nm² at 2.77 Å", "structure": {"cell_A": [[5.143, 0.0, 0.0], [0.0, 5.413, 0.0], [0.0, 0.0, 44.8]], "symbols": "O Ga Bi O O O O Bi Ga O O Ga Bi O O O O Bi Ga O O Ga Bi O O O O Bi Ga O O Ga Bi O O O O Bi Ga O Ir Ir Ir Ir Ir Ir Si Si Ir Ir Ir Ir Ir Ir Si Si Ir Ir Ir Ir Ir Ir Si Si", "substrate_atoms": 40, "positions_from_the_learned_potential_A": [[3.4, 3.03, 7.01], [2.71, 2.04, 8.35], [4.87, 4.15, 8.02], [0.92, 2.18, 8.67], [3.63, 0.54, 8.94], [3.62, 3.26, 9.63], [0.88, 4.85, 10.13], [5.06, 1.34, 10.44], [2.45, 4.16, 10.78], [1.88, 2.68, 11.79], [3.31, 5.4, 11.85], [2.57, 1.35, 12.91], [0.0, 4.06, 13.17], [1.19, 0.51, 13.79], [3.96, 2.19, 13.79], [3.96, 4.9, 14.8], [1.19, 3.22, 14.8], [0.0, 1.35, 15.42], [2.57, 4.06, 15.69], [3.29, 2.71, 16.77], [1.85, 0.0, 16.77], [2.57, 1.35, 17.84], [0.0, 4.06, 18.11], [1.19, 2.19, 18.73], [3.96, 0.51, 18.73], [3.96, 3.22, 19.74], [1.19, 4.9, 19.74], [0.0, 1.35, 20.36], [2.57, 4.06, 20.63], [1.87, 2.68, 21.67], [3.28, 5.39, 21.74], [2.54, 1.34, 22.78], [5.11, 4.01, 23.06], [1.08, 0.53, 23.58], [3.88, 2.19, 23.73], [3.98, 4.83, 24.68], [1.21, 3.2, 24.67], [5.13, 1.32, 25.26], [2.54, 4.12, 25.64], [2.06, 0.55, 26.15], [4.17, 4.72, 37.79], [0.88, 2.76, 37.79], [1.59, 0.05, 37.79], [3.46, 2.02, 37.79], [2.53, 3.75, 35.89], [5.1, 1.03, 35.89], [5.11, 3.75, 35.88], [2.53, 1.03, 35.88], [1.57, 2.05, 33.94], [3.49, 0.02, 33.94], [4.14, 2.74, 33.94], [0.92, 4.76, 33.94], [5.14, 0.97, 31.95], [2.51, 3.82, 31.96], [2.38, 0.86, 31.95], [4.98, 3.85, 31.95], [4.04, 4.8, 29.92], [0.86, 2.76, 30.11], [1.47, 0.06, 29.62], [3.39, 2.02, 30.19], [2.58, 3.44, 28.01], [4.74, 1.42, 28.0], [0.06, 3.82, 28.09], [2.39, 1.08, 27.68]], "relaxed_positions_A": [[3.4, 3.03, 7.01], [2.71, 2.04, 8.35], [4.87, 4.15, 8.02], [0.92, 2.18, 8.67], [3.63, 0.54, 8.94], [3.62, 3.26, 9.63], [0.88, 4.85, 10.13], [5.06, 1.34, 10.44], [2.45, 4.16, 10.78], [1.88, 2.68, 11.79], [3.31, 5.4, 11.85], [2.57, 1.35, 12.91], [0.0, 4.06, 13.17], [1.19, 0.51, 13.79], [3.96, 2.19, 13.79], [3.96, 4.9, 14.8], [1.19, 3.22, 14.8], [0.0, 1.35, 15.42], [2.57, 4.06, 15.69], [3.29, 2.71, 16.77], [1.85, 0.0, 16.77], [2.57, 1.35, 17.84], [0.0, 4.06, 18.11], [1.19, 2.19, 18.73], [3.96, 0.51, 18.73], [3.96, 3.22, 19.74], [1.19, 4.9, 19.74], [0.0, 1.35, 20.36], [2.57, 4.06, 20.63], [1.87, 2.68, 21.67], [3.27, 5.39, 21.73], [2.54, 1.34, 22.78], [5.1, 4.01, 23.04], [1.06, 0.54, 23.57], [3.87, 2.19, 23.73], [3.95, 4.84, 24.65], [1.2, 3.22, 24.65], [5.12, 1.32, 25.25], [2.52, 4.12, 25.64], [2.09, 0.56, 26.14], [4.19, 4.71, 37.8], [0.91, 2.74, 37.8], [1.61, 0.03, 37.8], [3.48, 2.0, 37.79], [2.55, 3.73, 35.89], [5.12, 1.02, 35.89], [5.13, 3.73, 35.88], [2.55, 1.01, 35.88], [1.59, 2.03, 33.95], [3.51, 0.01, 33.94], [4.16, 2.72, 33.95], [0.94, 4.74, 33.94], [5.12, 0.98, 31.97], [2.53, 3.76, 31.98], [2.35, 0.78, 31.94], [4.99, 3.87, 31.97], [4.08, 4.79, 29.94], [0.86, 2.75, 30.15], [1.51, 0.07, 29.57], [3.38, 1.96, 30.19], [2.63, 3.46, 28.02], [4.73, 1.46, 27.99], [0.12, 3.79, 28.11], [2.38, 1.14, 27.65]], "largest_force_eV_per_A": 0.032}, "notes_on_the_results": {"warnings": ["BiGaO₃'s bare levels, and so the dipole, are those of its partly filled plane, and may be far from a real surface's. So may the line-up, where the crystals hardly bond.", "In the joined cell, through much of the slab of Ir₃Si, some distances between neighbours have changed by about 0.3 Å beyond any strain, so it may no longer have the structure that is named."]}, "run_times": ["structure search with the learned potential PET-MAD and D3 (64 atoms): 196 s on 16 vCPUs (AMD EPYC).", "r²SCAN+rVV10 potentials and edges of a bulk crystal in our DFT code (20 atoms): 7 s on 16 vCPUs (AMD EPYC).", "HSE06 band edges of a bulk crystal in our DFT code (20 atoms): 26 s on 60 vCPUs (AMD EPYC).", "r²SCAN+rVV10 relaxation of a slab in our DFT code, 5 runs (24 to 64 atoms): 38 to 374 s each on 16 vCPUs (AMD EPYC, Intel Xeon).", "r²SCAN+rVV10 single point of a slab in our DFT code, 5 runs (24 to 64 atoms): 27 to 125 s each on 16 vCPUs (Intel Xeon)."]}